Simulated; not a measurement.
{"series": "Diffusion of Mg in place of Rh, with one Rh vacancy, along grain boundaries of RhAl (CsCl type)", "what_changes": "the boundary", "about": "These values are gathered from the members' own records, and the series may have further members that aren't given here. A pair of members is compared in the methods that have both. The methods disagree on it if two put it in opposite orders, each by more than any stated margin, and it's otherwise too close to tell if one is within that margin. Signs are counted likewise. A percentage is null where the mean size is within the margin. Agreement between methods doesn't show that they're right.", "quantities": [{"quantity": "migration barrier in the easiest direction, in eV", "methods_and_checks": ["r²SCAN forms and saddles in the DFT code, from a learned potential's search, with the other methods as single points on those structures, scaled to their own lattices. They're at 0 K, with one defect in a small periodic cell. Each migration barrier counts from the lowest state in its own cell, so a boundary that binds the mover can have a higher one than the crystal and still carry more. A migration barrier leaves out the cost of forming the defect. Antisites weren't sought beside a guest, while one of the host's own defects stands for any small group that was found with that atom less or more. Too few measurements could be compared to pass or fail our migration barriers in conducting compounds. The mean error of r²SCAN was 1.56 eV for 3 loosely measured activation energies of guests in films of TiN (205% of their size, with all of ours too high). Such measurements disagree widely, and a film may have open gaps between its grains."], "members": [{"member": "Σ3 (112)[1-10] symmetric tilt boundary", "note": "For Mg in place of Rh, with one Rh vacancy, at the boundary: its route along [1-10] passes a form with an atom on another element's site, and such routes weren't sought systematically.", "r²SCAN": 3.46, "PBEsol": 3.37, "RPBE": 3.03}, {"member": "Σ5 (310)[001] symmetric tilt boundary", "r²SCAN": 2.08, "PBEsol": 2.11, "RPBE": 1.86}, {"member": "Σ3 (111)[1-10] symmetric tilt boundary", "note": "For Mg in place of Rh, with one Rh vacancy, at the boundary: its route along [1-10] passes a form with an atom on another element's site, and such routes weren't sought systematically. For Mg in place of Rh, with one Rh vacancy, at the boundary: its highest hop along [1-10] moves 3 atoms at once, by 7.7 Å in all, in a cell only 8.4 Å wide, so its barrier may depend on that width.", "r²SCAN": 2.35, "PBEsol": 2.33, "RPBE": 2.02}], "agreement": {"margin": 0.05, "all methods": {"on_each_member's_sign": {"agree": 3, "disagree": 0}, "on_each_pair's_order": {"agree": 3, "disagree": 0}}, "PBEsol against r²SCAN": {"on_each_member's_sign": {"agree": 3, "disagree": 0}, "on_each_pair's_order": {"agree": 3, "disagree": 0}, "mean_difference": -0.0267, "mean_absolute_difference_as_percent_of_the_mean_size": 1.8, "mean_absolute_difference_in_changes_between_members_as_percent_of_their_mean_size": 8.7}, "RPBE against r²SCAN": {"on_each_member's_sign": {"agree": 3, "disagree": 0}, "on_each_pair's_order": {"agree": 3, "disagree": 0}, "mean_difference": -0.327, "mean_absolute_difference_as_percent_of_the_mean_size": 12.4, "mean_absolute_difference_in_changes_between_members_as_percent_of_their_mean_size": 15.2}}}, {"quantity": "segregation energy of the lowest state, in eV (negative where it's bound)", "methods_and_checks": ["r²SCAN forms and saddles in the DFT code, from a learned potential's search, with the other methods as single points on those structures, scaled to their own lattices. They're at 0 K, with one defect in a small periodic cell. Each migration barrier counts from the lowest state in its own cell, so a boundary that binds the mover can have a higher one than the crystal and still carry more. A migration barrier leaves out the cost of forming the defect. Antisites weren't sought beside a guest, while one of the host's own defects stands for any small group that was found with that atom less or more. Too few measurements could be compared to pass or fail our migration barriers in conducting compounds. The mean error of r²SCAN was 1.56 eV for 3 loosely measured activation energies of guests in films of TiN (205% of their size, with all of ours too high). Such measurements disagree widely, and a film may have open gaps between its grains. The perfect crystal's energy, from which a segregation energy counts, is corrected to a cell of 432 sites, by r²SCAN's change there, in every method. "], "members": [{"member": "Σ3 (112)[1-10] symmetric tilt boundary", "note": "For Mg in place of Rh, with one Rh vacancy, at the boundary: its route along [1-10] passes a form with an atom on another element's site, and such routes weren't sought systematically.", "r²SCAN": -1.28, "PBEsol": -1.21, "RPBE": -1.13}, {"member": "Σ5 (310)[001] symmetric tilt boundary", "r²SCAN": -2.19, "PBEsol": -2.29, "RPBE": -2.1}, {"member": "Σ3 (111)[1-10] symmetric tilt boundary", "note": "For Mg in place of Rh, with one Rh vacancy, at the boundary: its route along [1-10] passes a form with an atom on another element's site, and such routes weren't sought systematically. For Mg in place of Rh, with one Rh vacancy, at the boundary: its highest hop along [1-10] moves 3 atoms at once, by 7.7 Å in all, in a cell only 8.4 Å wide, so its barrier may depend on that width.", "r²SCAN": -1.9, "PBEsol": -2.01, "RPBE": -1.76}], "agreement": {"margin": 0.05, "all methods": {"on_each_member's_sign": {"agree": 3, "disagree": 0}, "on_each_pair's_order": {"agree": 3, "disagree": 0}}, "PBEsol against r²SCAN": {"on_each_member's_sign": {"agree": 3, "disagree": 0}, "on_each_pair's_order": {"agree": 3, "disagree": 0}, "mean_difference": -0.0467, "mean_absolute_difference_as_percent_of_the_mean_size": 5.2, "mean_absolute_difference_in_changes_between_members_as_percent_of_their_mean_size": 19.8}, "RPBE against r²SCAN": {"on_each_member's_sign": {"agree": 3, "disagree": 0}, "on_each_pair's_order": {"agree": 3, "disagree": 0}, "mean_difference": 0.127, "mean_absolute_difference_as_percent_of_the_mean_size": 7.1, "mean_absolute_difference_in_changes_between_members_as_percent_of_their_mean_size": 6.6}}}, {"quantity": "migration barrier in the easiest direction less the perfect crystal's, in eV", "methods_and_checks": ["r²SCAN forms and saddles in the DFT code, from a learned potential's search, with the other methods as single points on those structures, scaled to their own lattices. They're at 0 K, with one defect in a small periodic cell. Each migration barrier counts from the lowest state in its own cell, so a boundary that binds the mover can have a higher one than the crystal and still carry more. A migration barrier leaves out the cost of forming the defect. Antisites weren't sought beside a guest, while one of the host's own defects stands for any small group that was found with that atom less or more. Too few measurements could be compared to pass or fail our migration barriers in conducting compounds. The mean error of r²SCAN was 1.56 eV for 3 loosely measured activation energies of guests in films of TiN (205% of their size, with all of ours too high). Such measurements disagree widely, and a film may have open gaps between its grains."], "members": [{"member": "Σ3 (112)[1-10] symmetric tilt boundary", "note": "For Mg in place of Rh, with one Rh vacancy, at the boundary: its route along [1-10] passes a form with an atom on another element's site, and such routes weren't sought systematically.", "r²SCAN": -0.3, "PBEsol": -0.3, "RPBE": -0.26}, {"member": "Σ5 (310)[001] symmetric tilt boundary", "r²SCAN": -1.68, "PBEsol": -1.56, "RPBE": -1.44}, {"member": "Σ3 (111)[1-10] symmetric tilt boundary", "note": "For Mg in place of Rh, with one Rh vacancy, at the boundary: its route along [1-10] passes a form with an atom on another element's site, and such routes weren't sought systematically. For Mg in place of Rh, with one Rh vacancy, at the boundary: its highest hop along [1-10] moves 3 atoms at once, by 7.7 Å in all, in a cell only 8.4 Å wide, so its barrier may depend on that width.", "r²SCAN": -1.41, "PBEsol": -1.35, "RPBE": -1.27}], "agreement": {"margin": 0.05, "all methods": {"on_each_member's_sign": {"agree": 3, "disagree": 0}, "on_each_pair's_order": {"agree": 3, "disagree": 0}}, "PBEsol against r²SCAN": {"on_each_member's_sign": {"agree": 3, "disagree": 0}, "on_each_pair's_order": {"agree": 3, "disagree": 0}, "mean_difference": 0.06, "mean_absolute_difference_as_percent_of_the_mean_size": 5.3, "mean_absolute_difference_in_changes_between_members_as_percent_of_their_mean_size": 8.7}, "RPBE against r²SCAN": {"on_each_member's_sign": {"agree": 3, "disagree": 0}, "on_each_pair's_order": {"agree": 3, "disagree": 0}, "mean_difference": 0.14, "mean_absolute_difference_as_percent_of_the_mean_size": 12.4, "mean_absolute_difference_in_changes_between_members_as_percent_of_their_mean_size": 14.5}}}, {"quantity": "activation energy of that mover's dilute flux in the easiest direction less the perfect crystal's, in eV (with the segregation energy counted)", "methods_and_checks": ["r²SCAN forms and saddles in the DFT code, from a learned potential's search, with the other methods as single points on those structures, scaled to their own lattices. They're at 0 K, with one defect in a small periodic cell. Each migration barrier counts from the lowest state in its own cell, so a boundary that binds the mover can have a higher one than the crystal and still carry more. A migration barrier leaves out the cost of forming the defect. Antisites weren't sought beside a guest, while one of the host's own defects stands for any small group that was found with that atom less or more. Too few measurements could be compared to pass or fail our migration barriers in conducting compounds. The mean error of r²SCAN was 1.56 eV for 3 loosely measured activation energies of guests in films of TiN (205% of their size, with all of ours too high). Such measurements disagree widely, and a film may have open gaps between its grains. The perfect crystal's energy, from which a segregation energy counts, is corrected to a cell of 432 sites, by r²SCAN's change there, in every method. "], "members": [{"member": "Σ3 (112)[1-10] symmetric tilt boundary", "note": "For Mg in place of Rh, with one Rh vacancy, at the boundary: its route along [1-10] passes a form with an atom on another element's site, and such routes weren't sought systematically.", "r²SCAN": -1.59, "PBEsol": -1.51, "RPBE": -1.4}, {"member": "Σ5 (310)[001] symmetric tilt boundary", "r²SCAN": -3.88, "PBEsol": -3.85, "RPBE": -3.53}, {"member": "Σ3 (111)[1-10] symmetric tilt boundary", "note": "For Mg in place of Rh, with one Rh vacancy, at the boundary: its route along [1-10] passes a form with an atom on another element's site, and such routes weren't sought systematically. For Mg in place of Rh, with one Rh vacancy, at the boundary: its highest hop along [1-10] moves 3 atoms at once, by 7.7 Å in all, in a cell only 8.4 Å wide, so its barrier may depend on that width.", "r²SCAN": -3.32, "PBEsol": -3.36, "RPBE": -3.03}], "agreement": {"margin": 0.05, "all methods": {"on_each_member's_sign": {"agree": 3, "disagree": 0}, "on_each_pair's_order": {"agree": 3, "disagree": 0}}, "PBEsol against r²SCAN": {"on_each_member's_sign": {"agree": 3, "disagree": 0}, "on_each_pair's_order": {"agree": 3, "disagree": 0}, "mean_difference": 0.0233, "mean_absolute_difference_as_percent_of_the_mean_size": 1.7, "mean_absolute_difference_in_changes_between_members_as_percent_of_their_mean_size": 5.2}, "RPBE against r²SCAN": {"on_each_member's_sign": {"agree": 3, "disagree": 0}, "on_each_pair's_order": {"agree": 3, "disagree": 0}, "mean_difference": 0.277, "mean_absolute_difference_as_percent_of_the_mean_size": 9.4, "mean_absolute_difference_in_changes_between_members_as_percent_of_their_mean_size": 7.0}}}]}